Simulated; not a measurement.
{"formula": "La2Al2GeS8", "space_group": "Cmc2_1", "property": "Raman spectrum", "method": {"name": "harmonic modes at Γ, from force constants, Born charges and Raman tensors by perturbation theory in r²SCAN, with Placzek's formula for a powder's areas at 532 nm and 300 K, off resonance", "program": "The DFT code, with our own scripts for the modes, their symmetries and their areas", "known_error": "In our tests on 40 insulators, half of 110 measured Raman lines were met within 1.4%, and nine in ten within 7%; the line of largest area was the one that is measured strongest in 8 of 10 crystals (whose spectra we took from memory), and no efficiency was set against a measured one."}, "notes": ["Strongest means of largest area. Widths aren't calculated, and a narrow line may stand taller.", "Only a few kinds of bond are examined in naming a mode's motion, so it may also stretch others.", "Polar modes are given at their transverse frequencies, with only the Raman area that is scattered within about 15 cm⁻¹ of those. Their longitudinal and oblique waves scatter at other frequencies, and are left out of the lines, the total and the shares.", "Stability away from Γ wasn't calculated.", "The remaining notes are on the crystal's structure and ground state.", "The gap in r²SCAN is typically 20 to 30% too narrow, by our tests."], "caution": "Some of these results are doubtful; see the notes after them.", "structure": {"cell": {"a": 17.71, "b": 5.822, "c": 11.518}, "sites": [["La", "8b", 0.1381, 0.0388, 0], ["Al", "8b", 0.1937, 0.4937, 0.2923], ["Ge", "4a", 0, 0.4215, 0.726], ["S", "4a", 0, 0.2035, 0.5706], ["S", "4a", 0, 0.2334, 0.8921], ["S", "8b", 0.0919, 0.3101, 0.2235], ["S", "8b", 0.1902, 0.1327, 0.7423], ["S", "8b", 0.1916, 0.4642, 0.4835]], "relaxed_in": "r²SCAN", "starting_structure": "a guess, made by putting other elements into another crystal's structure, and relaxing or resizing it with learned potentials"}, "values": {"lines_allowed_by_symmetry": 75, "strongest_line_cm-1": 340, "strongest_line_percent_of_area": 25, "strongest_line_efficiency_1e-9_per_cm_per_sr": 800, "total_efficiency_1e-9_per_cm_per_sr": 3200, "lines": [{"frequency_cm-1": 47, "symmetry": "A1", "area_percent_of_strongest": null, "kinetic_energy_and_motion": "La 71%, S 19%"}, {"frequency_cm-1": 57, "symmetry": "A2", "area_percent_of_strongest": 2, "kinetic_energy_and_motion": "La 89%"}, {"frequency_cm-1": 58, "symmetry": "B1", "area_percent_of_strongest": "<1", "kinetic_energy_and_motion": "La 90%"}, {"frequency_cm-1": 62, "symmetry": "A2", "area_percent_of_strongest": 3, "kinetic_energy_and_motion": "La 66%, S 25%"}, {"frequency_cm-1": 78, "symmetry": "B2", "area_percent_of_strongest": "<1", "kinetic_energy_and_motion": "S 46%, La 34%, Ge 19%"}, {"frequency_cm-1": 79, "symmetry": "A1", "area_percent_of_strongest": 1, "kinetic_energy_and_motion": "S 78%"}, {"frequency_cm-1": 81, "symmetry": "B1", "area_percent_of_strongest": "<1", "kinetic_energy_and_motion": "La 90%"}, {"frequency_cm-1": 82, "symmetry": "B2", "area_percent_of_strongest": 2, "kinetic_energy_and_motion": "La 56%, S 22%, Ge 21%"}, {"frequency_cm-1": 84, "symmetry": "A2", "area_percent_of_strongest": "<1", "kinetic_energy_and_motion": "La 45%, S 28%"}, {"frequency_cm-1": 88, "symmetry": "A1", "area_percent_of_strongest": 15, "kinetic_energy_and_motion": "S 58%, Ge 20%"}, {"frequency_cm-1": 92, "symmetry": "A2", "area_percent_of_strongest": "<1", "kinetic_energy_and_motion": "La 63%, Ge 18%, S 17%"}, {"frequency_cm-1": 101, "symmetry": "B2", "area_percent_of_strongest": 4, "kinetic_energy_and_motion": "S 50%, La 44%"}, {"frequency_cm-1": 110, "symmetry": "B1", "area_percent_of_strongest": "<1", "kinetic_energy_and_motion": "La 53%, S 25%"}, {"frequency_cm-1": 117, "symmetry": "A1", "area_percent_of_strongest": 5, "kinetic_energy_and_motion": "La 63%, S 24%"}, {"frequency_cm-1": 122, "symmetry": "B1", "area_percent_of_strongest": "<1", "kinetic_energy_and_motion": "S 78%"}, {"frequency_cm-1": 123, "symmetry": "B2", "area_percent_of_strongest": "<1", "kinetic_energy_and_motion": "S 73%, La 21%"}, {"frequency_cm-1": 126, "symmetry": "A1", "area_percent_of_strongest": "<1", "kinetic_energy_and_motion": "S 65%"}, {"frequency_cm-1": 129, "symmetry": "B2", "area_percent_of_strongest": "<1", "kinetic_energy_and_motion": "S 44%, La 37%, Al 18%"}, {"frequency_cm-1": 131, "symmetry": "A1", "area_percent_of_strongest": "<1", "kinetic_energy_and_motion": "La 47%, S 40%"}, {"frequency_cm-1": 136, "symmetry": "A2", "area_percent_of_strongest": "<1", "kinetic_energy_and_motion": "S 77%, Al 17%"}, {"frequency_cm-1": 137, "symmetry": "B2", "area_percent_of_strongest": "<1", "kinetic_energy_and_motion": "S 63%, Al 16%, Ge 15%"}, {"frequency_cm-1": 145, "symmetry": "A1", "area_percent_of_strongest": "<1", "kinetic_energy_and_motion": "S 58%, La 17%"}, {"frequency_cm-1": 146, "symmetry": "B2", "area_percent_of_strongest": "<1", "kinetic_energy_and_motion": "S 53%, La 24%, Al 17%"}, {"frequency_cm-1": 151, "symmetry": "A2", "area_percent_of_strongest": "<1", "kinetic_energy_and_motion": "S 75%, Al 22%"}, {"frequency_cm-1": 155, "symmetry": "A1", "area_percent_of_strongest": 2, "kinetic_energy_and_motion": "S 80%, Ge 17%"}, {"frequency_cm-1": 156, "symmetry": "B2", "area_percent_of_strongest": "<1", "kinetic_energy_and_motion": "S 68%, Ge 22%"}, {"frequency_cm-1": 160, "symmetry": "A2", "area_percent_of_strongest": 1, "kinetic_energy_and_motion": "S 73%"}, {"frequency_cm-1": 162, "symmetry": "B1", "area_percent_of_strongest": "<1", "kinetic_energy_and_motion": "S 74%, Ge 18%"}, {"frequency_cm-1": 168, "symmetry": "B1", "area_percent_of_strongest": 1, "kinetic_energy_and_motion": "S 71%"}, {"frequency_cm-1": 175, "symmetry": "A1", "area_percent_of_strongest": 1, "kinetic_energy_and_motion": "S 62%, Ge 20%"}, {"frequency_cm-1": 176, "symmetry": "A2", "area_percent_of_strongest": "<1", "kinetic_energy_and_motion": "S 84%"}, {"frequency_cm-1": 176, "symmetry": "B1", "area_percent_of_strongest": 2, "kinetic_energy_and_motion": "S 75%, Al 22%"}, {"frequency_cm-1": 177, "symmetry": "B2", "area_percent_of_strongest": 3, "kinetic_energy_and_motion": "S 77%"}, {"frequency_cm-1": 181, "symmetry": "A1", "area_percent_of_strongest": 5, "kinetic_energy_and_motion": "S 74%, Al 17%"}, {"frequency_cm-1": 184, "symmetry": "B2", "area_percent_of_strongest": 3, "kinetic_energy_and_motion": "S 66%, La 16%"}, {"frequency_cm-1": 194, "symmetry": "B2", "area_percent_of_strongest": 6, "kinetic_energy_and_motion": "S 73%, Al 21%"}, {"frequency_cm-1": 194, "symmetry": "A2", "area_percent_of_strongest": 3, "kinetic_energy_and_motion": "S 76%"}, {"frequency_cm-1": 199, "symmetry": "A1", "area_percent_of_strongest": 1, "kinetic_energy_and_motion": "S 84%"}, {"frequency_cm-1": 200, "symmetry": "B1", "area_percent_of_strongest": 9, "kinetic_energy_and_motion": "S 89%"}, {"frequency_cm-1": 201, "symmetry": "B1", "area_percent_of_strongest": 1, "kinetic_energy_and_motion": "S 71%, Al 20%"}, {"frequency_cm-1": 204, "symmetry": "A2", "area_percent_of_strongest": 2, "kinetic_energy_and_motion": "S 86%"}, {"frequency_cm-1": 210, "symmetry": "A1", "area_percent_of_strongest": 12, "kinetic_energy_and_motion": "S 85%"}, {"frequency_cm-1": 214, "symmetry": "B2", "area_percent_of_strongest": 8, "kinetic_energy_and_motion": "S 90%"}, {"frequency_cm-1": 220, "symmetry": "B1", "area_percent_of_strongest": 9, "kinetic_energy_and_motion": "S 91%"}, {"frequency_cm-1": 234, "symmetry": "A2", "area_percent_of_strongest": 18, "kinetic_energy_and_motion": "S 85%"}, {"frequency_cm-1": 238, "symmetry": "A1", "area_percent_of_strongest": 5, "kinetic_energy_and_motion": "S 76%, Al 21%"}, {"frequency_cm-1": 242, "symmetry": "B2", "area_percent_of_strongest": "<1", "kinetic_energy_and_motion": "S 79%, Al 16%"}, {"frequency_cm-1": 246, "symmetry": "A2", "area_percent_of_strongest": "<1", "kinetic_energy_and_motion": "S 92%"}, {"frequency_cm-1": 250, "symmetry": "B1", "area_percent_of_strongest": "<1", "kinetic_energy_and_motion": "S 89%"}, {"frequency_cm-1": 259, "symmetry": "A2", "area_percent_of_strongest": "<1", "kinetic_energy_and_motion": "S 83%"}, {"frequency_cm-1": 262, "symmetry": "B1", "area_percent_of_strongest": 2, "kinetic_energy_and_motion": "S 87%"}, {"frequency_cm-1": 340, "symmetry": "A1", "area_percent_of_strongest": 100, "kinetic_energy_and_motion": "S 95%"}, {"frequency_cm-1": 343, "symmetry": "B2", "area_percent_of_strongest": 3, "kinetic_energy_and_motion": "S 96%"}, {"frequency_cm-1": 351, "symmetry": "B1", "area_percent_of_strongest": "<1", "kinetic_energy_and_motion": "S 91%"}, {"frequency_cm-1": 352, "symmetry": "A2", "area_percent_of_strongest": 30, "kinetic_energy_and_motion": "S 81%; stretches Ge–S"}, {"frequency_cm-1": 360, "symmetry": "B2", "area_percent_of_strongest": "<1", "kinetic_energy_and_motion": "S 95%; stretches Ge–S"}, {"frequency_cm-1": 360, "symmetry": "B1", "area_percent_of_strongest": 4, "kinetic_energy_and_motion": "S 83%, Ge 16%; stretches Ge–S"}, {"frequency_cm-1": 362, "symmetry": "A1", "area_percent_of_strongest": 67, "kinetic_energy_and_motion": "S 94%; stretches Ge–S"}, {"frequency_cm-1": 363, "symmetry": "A2", "area_percent_of_strongest": 3, "kinetic_energy_and_motion": "S 92%"}, {"frequency_cm-1": 376, "symmetry": "A1", "area_percent_of_strongest": 2, "kinetic_energy_and_motion": "S 66%, Ge 34%; stretches Ge–S"}, {"frequency_cm-1": 381, "symmetry": "B2", "area_percent_of_strongest": 2, "kinetic_energy_and_motion": "S 67%, Ge 30%; stretches Ge–S"}, {"frequency_cm-1": 387, "symmetry": "A1", "area_percent_of_strongest": 6, "kinetic_energy_and_motion": "S 69%, Ge 29%; stretches Ge–S"}, {"frequency_cm-1": 406, "symmetry": "B2", "area_percent_of_strongest": 32, "kinetic_energy_and_motion": "S 67%, Ge 32%; stretches Ge–S"}, {"frequency_cm-1": 425, "symmetry": "A1", "area_percent_of_strongest": 5, "kinetic_energy_and_motion": "Al 52%, S 48%; stretches Al–S"}, {"frequency_cm-1": 426, "symmetry": "B2", "area_percent_of_strongest": "<1", "kinetic_energy_and_motion": "Al 52%, S 47%; stretches Al–S"}, {"frequency_cm-1": 444, "symmetry": "A2", "area_percent_of_strongest": 3, "kinetic_energy_and_motion": "Al 62%, S 38%; stretches Al–S"}, {"frequency_cm-1": 446, "symmetry": "B1", "area_percent_of_strongest": "<1", "kinetic_energy_and_motion": "Al 60%, S 39%; stretches Al–S"}, {"frequency_cm-1": 454, "symmetry": "A2", "area_percent_of_strongest": 2, "kinetic_energy_and_motion": "Al 58%, S 42%; stretches Al–S"}, {"frequency_cm-1": 455, "symmetry": "B1", "area_percent_of_strongest": "<1", "kinetic_energy_and_motion": "Al 54%, S 46%; stretches Al–S"}, {"frequency_cm-1": 464, "symmetry": "A1", "area_percent_of_strongest": 2, "kinetic_energy_and_motion": "Al 58%, S 42%; stretches Al–S"}, {"frequency_cm-1": 467, "symmetry": "B1", "area_percent_of_strongest": "<1", "kinetic_energy_and_motion": "Al 65%, S 35%; stretches Al–S"}, {"frequency_cm-1": 474, "symmetry": "A2", "area_percent_of_strongest": 1, "kinetic_energy_and_motion": "Al 63%, S 36%; stretches Al–S"}, {"frequency_cm-1": 481, "symmetry": "B2", "area_percent_of_strongest": 2, "kinetic_energy_and_motion": "Al 56%, S 44%; stretches Al–S"}, {"frequency_cm-1": 486, "symmetry": "A1", "area_percent_of_strongest": 3, "kinetic_energy_and_motion": "Al 56%, S 44%; stretches Al–S"}, {"frequency_cm-1": 501, "symmetry": "B2", "area_percent_of_strongest": "<1", "kinetic_energy_and_motion": "Al 58%, S 41%; stretches Al–S"}], "optical_modes_by_where_symmetry_allows_them": {"Raman": "18A2", "Raman and infrared": "20A1 + 17B1 + 20B2"}, "mean_electronic_permittivity": 5.93}, "ground_state": {"method": "r²SCAN", "program": "dft", "energy_above_hull_meV_per_atom": 0, "magnetic_order": "none"}, "notes_on_the_results": {"notes": ["Its lines under 50 cm⁻¹ aren't counted among the strongest, in the shares or in the efficiencies. They lie close to the laser's own line, and their areas go nearly as the inverse square of an unsure frequency. As calculated, and in percent of the strongest line above 50 cm⁻¹, the area is 6 at 47 cm⁻¹.", "The line at 362 cm⁻¹ is 67% as strong as the strongest, so the calculation's error could make them change places.", "In the vibration at 340 cm⁻¹, with the largest move of an atom taken as 0.1 Å, the first-order changes of length include +0.01 to +0.04 Å for Ge–S (2.19 to 2.26 Å long, and changing most at 2.26), +0.03 to +0.08 Å for Al–S (2.21 to 2.26 Å long, and changing most at 2.26) and −0.09 to +0.03 Å for La–S (2.94 to 3.16 Å long, and changing most at 3.10).", "For the three strongest lines above 50 cm⁻¹, the sites with at least 15% of the kinetic energy are: S4 (48%), S3 (27%) and S5 (18%) in the A1 line at 340 cm⁻¹; S3 (44%), S2 (24%) and S1 (15%) in the A1 line at 362 cm⁻¹; S1 (42%), Ge (32%) and S2 (23%) in the B2 line at 406 cm⁻¹. An element's sites are numbered in the structure's order.", "With a least direct gap of only 2.27 eV in r²SCAN, the Raman strengths are rough, and in our test a gap of 1.2 eV gave ZnO the wrong strongest line. They grow fast as a gap narrows, so any error in the gap shows in them, and a laser of 2.33 eV that is near the real gap, or above it, gives other strengths, by resonance."]}, "run_times": {"this_property": ["r²SCAN DFPT Γ-point phonons, permittivity and Born charges with their ground state (26 atoms, 45 k-points, further k-points of its own for the field's response): 1.8 min on 16 vCPUs (AMD EPYC).", "r²SCAN DFPT Raman tensors and χ⁽²⁾ with their ground state (26 atoms, 32 k-points, 75-point k-mesh for the density and further k-points of its own for the field's response): 1.9 min on 16 vCPUs (AMD EPYC).", "Together these used 58 vCPU-minutes."]}}